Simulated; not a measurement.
{"reaction": "Si(CH3)3(N(CH3)2) + Cl → Si(CH3)3(N(CH2)(CH3)) + HCl", "what": "Abstraction in the gas: Cl takes H from C.", "about": "One reaction of two uncharged molecules in the gas. The first is a precursor for atomic layer or chemical vapour deposition, a fragment of one or the product of its earlier exchanges, and the other a co-reactant, etchant, by-product or radical that it may meet. Such reactions run where doses overlap, and are only analogues of those on a surface. The reaction was listed by rule, so the same pair may react faster in another way, and its molecules may never have been made. Each is taken as a monomer, though some, such as BH3 and many of Al's, dimerise. Formulas show which atoms are joined, and no multiple bonds.", "method": {"program": "PySCF 2.15.1, in Gaussian basis sets with density fitting. Elements beyond Kr have scalar-relativistic core potentials, and lighter ones no relativity.", "search": "The learned potential OrbMol-v2 searched each molecule's shapes, conformers and spins. It sought the path from random guesses with the bonds half made, and by drawing the free molecules together, and followed each saddle down on both sides. Isomers of one complex are taken to interconvert freely.", "structures": "The lowest few forms of each molecule and the lowest path's saddles were relaxed in ωB97X-D3(BJ), in def2-TZVP with def2-SVP on C and H. So were that path's intermediates, and the reactants' complex and the deepest one where the potential binds them by over 34 kJ/mol, in one whole spin. That functional also gave the harmonic vibrations (by finite differences), the dipoles, the Mayer bond orders and the Hirshfeld charges, whose free atoms are spherical, spin-restricted Hartree–Fock ones.", "energies": "Single points on those structures in def2-TZVPD, with no counterpoise correction. ωB97M-V is the main method, and each molecule has the spin that is lowest in it. Open shells are unrestricted, and so is a singlet saddle, pair's complex or molecule with a partly filled d shell, where ωB97X-D3(BJ) finds that lower. Those states were tested for stability only in that functional, from which the others start. The d⁰ molecules of Cr, Ru and Os were tested too, unless a doubt says otherwise, but are taken as open shells only where all four functionals prefer that by 8 kJ/mol or more, since exact exchange favours it. Other singlet molecules are restricted and untested. r²SCAN has no exact exchange, and usually puts barriers too low. Spin–orbit coupling is left out, but for the levels of free O, OH and halogen atoms, which are from separate first-order PBE0 runs in our DFT code.", "CCSD(T)": "On restricted Hartree–Fock orbitals with a frozen core, in def2-TZVPP, plus MP2's change on going to def2-QZVPP. It isn't extrapolated to a complete basis. Transition metals' outer s and p shells, and the d shells of Ga to Br and In to I, are correlated in these valence bases with no counterpoise correction, which overbinds their saddles and complexes (by up to 26 kJ/mol, or 39%, in a few tests in MP2).", "thermal_terms": "Ideal gases at 1 bar, of rigid rotors with unscaled harmonic vibrations, each in one conformer. The entropy of modes under about 100 cm⁻¹ is damped by Grimme's formula. All the methods share these terms.", "rates": "Transition-state theory from the free reactants over each saddle, with Eckart's tunnelling. That is in series with their meeting, as hard spheres 5 Å across, and with the products' parting, by detailed balance with such a meeting (or for a single product, with its falling apart at kT/h). They're forward rates, in the limit of high pressure, with any complex in a steady state. An error of 10 kJ/mol changes one eightfold at 300 °C. The shared entropies' error can be tenfold too, and isn't in the spread."}, "known_errors": ["Against measurements on small molecules, ωB97M-V missed three of our five marks. Its reaction enthalpies are off by 7 kJ/mol on average (8%) in 27 cases with no transition metal, which passed, and by 20 (24%) in 14 with one, which missed. Its 16 rates of abstraction are off threefold on average, which passed. Its 12 other rates are off twentyfold, and their changes between like cases by 106%, which missed. The worst are its only two of transition metals: Ti(NMe2)4 with NH3 is ten million times too slow, for no known reason, and Fe(CO)4 with H2, which changes spin, 20,000 times too fast. Its 20 activation energies are off by 7 kJ/mol (42%), which missed. In that order CCSD(T), which lacks that Ti case, is off by 6%, 16%, elevenfold, eightfold and 21%. Four more cases have no calculated rate. Nearly all the rates are of silanes and germanes, and none is of Mo, W, Ru, Rh or Ir, nor of an exchange between centres, a silylation, an addition to an oxo or a transfer of O.", "In 47 random cases with a rate, most of them small, a separate search from other random starts gave one over ten times higher in 1 (2%), by 300,000 times, and over ten times lower in 2.", "DFT refines only the potential's lowest saddle for a stage, unless that fails. "], "molecules": {"Si(CH3)3(N(CH3)2)": {"spin": "singlet", "reacting_bonds": ["C–H 1.10 Å, order 0.96"], "charges_e": ["C -0.07"], "dipole_D": 0.31, "symmetry_number": 1}, "Cl": {"spin": "doublet", "dipole_D": 0.0, "symmetry_number": 1}, "Si(CH3)3(N(CH2)(CH3))": {"spin": "doublet", "dipole_D": 1.08, "symmetry_number": 1}, "HCl": {"spin": "singlet", "reacting_bonds": ["Cl–H 1.28 Å, order 0.99"], "charges_e": ["Cl -0.13"], "dipole_D": 1.26, "symmetry_number": 1}}, "reaction_enthalpy_at_298_K_kJ_mol": {"ωB97M-V": -54.1, "PW6B95-D3(BJ)": -57.2, "PBE0-D3(BJ)": -58.3, "r²SCAN-D4": -67.5, "CCSD(T)": -47.7, "range": "19.8 kJ/mol, 35% of their mean size", "signs": "agree"}, "of_which_zero_point_kJ_mol": -18.1, "reaction_entropy_at_298_K_J_mol_K": 31.9, "ωB97M-V_reaction_free_energy_at_1_bar_kJ_mol": {"100 °C": -66.1, "200 °C": -69.6, "300 °C": -73.2, "400 °C": -76.9}, "paths": [{"whole_spin": "doublet", "tries": 288, "path": "The lowest that one search found. A lower one may exist.", "another_search": "Those tries were in two searches, of which the other gave a path that DFT didn't confirm whole.", "stages": [{"no_barrier": "On the potential the free reactants can fall together into the products' complex with no barrier. ωB97X-D3(BJ) single points at 16 places on that approach, from +4 to -76 kJ/mol over those molecules in their lowest spins, show none over 4 kJ/mol, though one between two of them wouldn't show, and that functional and basis tend to bind more than ωB97M-V does."}], "lowest_complexes_found": [{"what": "the reactants' complex", "enthalpy_over_the_free_reactants_at_298_K_kJ_mol": {"ωB97M-V": -96.3, "PW6B95-D3(BJ)": -106.3, "PBE0-D3(BJ)": -108.9, "r²SCAN-D4": -124.2, "range": "27.9 kJ/mol, 26% of their mean size", "signs": "agree"}, "entropy_at_298_K_J_mol_K": -125.6, "parting": ["C–H 1.10 Å, order 0.95"], "forming": ["Cl–H 3.01 Å, order 0.00"], "other_bonds_between_the_two": ["N–Cl 2.40 Å, order 0.42"], "charge_on_the_first_reactants_atoms_e": 0.28, "spin_on_them": 0.48}]}], "rates": {"no_saddle": "The methods enter only by the reaction's free energy, so their agreement says nothing of the rate's error.", "°C": [100, 200, 300, 400], "log10_rate_constant_cm3_per_molecule_and_s": {"hard spheres": [-9.4, -9.3, -9.3, -9.2]}, "ωB97M-V_log10_chance_per_collision": [0.0, 0.0, 0.0, 0.0], "ωB97M-V_limited_at_300_°C_by": "the reactants' meeting, so this is only a ceiling, and the need to line up can make the real rate far lower"}, "run_times": ["search over shapes, conformers and spins, with the learned potential OrbMol-v2, 3 runs (2 to 22 atoms): 10 to 74 s each on 4 vCPUs (AMD EPYC, Intel Xeon).", "ωB97X-D3(BJ) relaxations and vibrations, and single points in four functionals, in PySCF, 2 runs (21 to 22 atoms): 660 to 1,014 s each on 8 vCPUs (AMD EPYC).", "ωB97X-D3(BJ) relaxations and vibrations, and single points in four functionals, in PySCF, 2 runs (1 to 2 atoms): 4 to 8 s each on 4 vCPUs (AMD EPYC).", "search for a reaction's path, with the learned potential OrbMol-v2, 2 runs (23 atoms): 862 to 1,445 s each on 16 vCPUs (AMD EPYC, Intel Xeon).", "ωB97X-D3(BJ) saddle search and vibrations, and single points in four functionals, in PySCF (23 atoms): 5,447 s on 8 vCPUs (Intel Xeon).", "ωB97X-D3(BJ) relaxation of a complex, its vibrations, and single points in four functionals, in PySCF, 2 runs (23 atoms): 1,700 to 2,327 s each on 8 vCPUs (AMD EPYC).", "ωB97X-D3(BJ) single points along a path, in PySCF (23 atoms): 750 s on 8 vCPUs (AMD EPYC).", "CCSD(T) in a triple-zeta basis, and MP2 in that and a quadruple-zeta one, in PySCF, 2 runs (21 to 22 atoms): 2,165 to 13,246 s each on 32 vCPUs (AMD EPYC).", "CCSD(T) in a triple-zeta basis, and MP2 in that and a quadruple-zeta one, in PySCF, 2 runs (1 to 2 atoms): 4 s each on 4 vCPUs (AMD EPYC)."]}